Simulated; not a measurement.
{"formula": "Y3Te4", "space_group": "C2/m", "property": "Bader charges", "method": {"name": "r²SCAN+rVV10, with Bader's analysis of the density", "program": "our DFT code", "known_error": "In our tests on over 100 crystals, our DFT code's and VASP's mean charges of an element differed by 0.01 e in the median, and by about 0.3 e at most, in perchlorates, where our DFT code's match a calculation with all the electrons."}, "notes": ["Sites are numbered by element in the order of the structure's list, and are given only where an element's atoms differ by 0.05 e or more.", "A Bader charge is not an oxidation state: in a salt it's usually smaller, and in an alloy it also counts how the atoms share the space.", "Our own script averages the atoms' charges, and gives any maximum of the density on a bond between two like atoms of a non-metal or metalloid to those atoms.", "Electrons between the atoms, as in an electride, count as an atom's unless the density has a maximum there.", "The values leave out spin–orbit coupling."], "caution": "The crystal's structure or ground state is in some doubt; see the notes after the results.", "values": {"mean_charges_e": {"Y": 1.78, "Te": -1.33}, "charges_of_unlike_sites_e": {"Te1": -1.28, "Te2": -1.39}, "mean_basin_volumes_Å3": {"Y": 16.6, "Te": 44.3}}, "structure": {"cell": {"a": 14.301, "b": 4.326, "c": 7.466, "beta": 100.57}, "sites": [["Y", "2a", 0, 0, 0], ["Y", "4i", 0.253, 0, 0.7457], ["Te", "4i", 0.1211, 0, 0.3774], ["Te", "4i", 0.377, 0, 0.1341]], "relaxed_in": "r²SCAN+rVV10", "starting_structure": "a guess, made by putting other elements into another crystal's structure, and relaxing or resizing it with learned potentials"}, "ground_state": {"method": "r²SCAN+rVV10", "program": "our DFT code", "energy_above_hull_meV_per_atom": 0, "magnetic_order": "none"}, "notes_on_the_results": {"notes": ["The remaining notes are on the crystal's structure and ground state.", "Only estimates put some other structures of this formula higher, so one may still be lower. They rest partly on a stored DFT result in our DFT code's r²SCAN, shifted by a fit to the scale of our DFT code's r²SCAN+rVV10, and partly on structures that a learned potential relaxed, and DFT didn't."]}, "run_times": {"this_property": ["Our DFT code, r²SCAN+rVV10 single point with Bader charges (7 atoms, 432 k-points): 12 s on 16 vCPUs (AMD EPYC)."]}}